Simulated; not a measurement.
{"series": "Competing phases: perovskite SrTiO₃ with n times 1 Na for Sr and 1 Nb for Ti, with its cations in a quasi-random order, stress-free", "what_changes": "the share", "about": "These values are gathered from the members' own records, and the series may have further members that aren't given here. A pair of members is compared in the methods that have both. The methods disagree on it if two put it in opposite orders, each by more than any stated margin, and it's otherwise too close to tell if one is within that margin. Signs are counted likewise. A percentage is null where the mean size is within the margin. Agreement between methods doesn't show that they're right.", "quantities": [{"quantity": "its energy over the compounds into which it could split, in meV per formula unit", "methods_and_checks": ["DFT in VASP at 0 K, in small ordered cells, from structures that the learned potential PET-MAD proposed. Each functional has its own relaxations, but for HSE06, which is on the r²SCAN+rVV10 structures. For such cells it has no check against measurements. A doped cell is one arrangement in one shape of cell, either of which can decide the sign of a change."], "members": [{"member": "n = 1 in 8 formula units, Sr₇NaTi₇NbO₂₄", "r²SCAN+rVV10": 38.2, "PBEsol": 24.4, "LDA": 32.0, "HSE06": 29.8}, {"member": "n = 2 in 8 formula units, Sr₆Na₂Ti₆Nb₂O₂₄", "note": "As the cell repeats, its added Na and Nb atoms form endless rows of sites under 4 Å apart.", "r²SCAN+rVV10": 61.9, "PBEsol": 38.2, "LDA": 49.0, "HSE06": 48.3}, {"member": "n = 4 in 8 formula units, Sr₄Na₄Ti₄Nb₄O₂₄", "note": "As the cell repeats, its added Na and Nb atoms form an endless network of sites under 4 Å apart."}]}]}